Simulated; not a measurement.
{"material": "Pm-3m RbMnF₃(110) on P4₂/mnm PbO₂(100)", "family": "junctions of semiconductors and insulators", "design": {"substrate": "PbO2", "film": "RbMnF3", "fit": 1}, "method": "Our DFT code. r²SCAN+rVV10 with PAW at 480 eV and a dipole correction, on two stoichiometric slabs that meet at one interface, in vacuum. A metal's slab is about 12 Å thick, and another's about 18 to 22 Å, or less in the densest crystals. The learned potential PET-MAD, with D3, thins the strained film, relaxes each slab's far face, and searches the placings of a few stored endings. It moves a magnetic metal, and some other magnets, only as a whole, and those thin as a usual metal does. For up to three pairs of endings, DFT then relaxes up to 6 Å on each side of the interface, with the rest of the film rigid, and the same atoms of each slab alone. The values are those of the pair with the highest work of separation less the cost of its two cuts, which is the potential's less what the bare slabs gain in DFT. Band edges are the unstrained bulk crystals' in HSE06, plus spin–orbit shifts from r²SCAN in VASP where an element is as heavy as Cu (in a magnet, only with Se, Br, Te or I). They are lined up by the atoms' potentials in each slab's middle, and followed to the interface along any field there. Where a metal's carriers enter r²SCAN's own bands, they are read just behind the relaxed atoms. The crystals were relaxed once beforehand in VASP's r²SCAN+rVV10, and PET-MAD ranked their faces.", "check_against_measurements": {"summary": "The valence offsets were compared with published measurements on 103 pairs, whatever face was measured, and the conduction offsets on 40, many of them derived from measured gaps. They were 0.91 and 0.93 eV off (root mean square). Half of the valence offsets were within 0.38 eV, but 19 missed by over 1 eV, and the worst by 3.9 eV. Sorted afterwards, those with a face that is said to be made neutral by a partly filled plane, or with a warning of a field, did no better than predicting no change, and those with a gap of over 6 eV were about 1.2 eV off. The work and the dipole are unchecked. About a fifth of the library was added after this comparison: most of its magnets, ordered alloys and semimetals, every crystal of over 24 atoms, and those with Pr, Nd or a noble gas.", "properties": {"valence offset": {"bar": "missed, with a mean error in a change of 0.92 eV, against a bar of 0.35 and 1.76 for predicting no change", "least_change_taken_as_resolved": "0.95 eV"}, "conduction offset": {"bar": "missed, with a mean error in a change of 0.70 eV, against a bar of 0.35 and 1.42 for predicting no change", "least_change_taken_as_resolved": "0.95 eV"}}}, "known_limit": "Our DFT code often warns that a k-mesh, which is shifted off Γ, lacks the crystal's symmetry. For 107 bulk crystals with that warning, the HSE06 gaps were within 0.1 eV of VASP's. Its effect on the slabs is untested.", "no_result": "PbO₂ has no gap in HSE06 with spin–orbit coupling.", "run_times": ["r²SCAN+rVV10 potentials and edges of a bulk crystal in our DFT code, 2 runs (6 to 10 atoms): 14 to 19 s each on 16 vCPUs (Intel Xeon).", "HSE06 band edges of a bulk crystal in our DFT code, 2 runs (6 to 10 atoms): 9 to 15 s each on 16 vCPUs (AMD EPYC).", "structure search with the learned potential PET-MAD and D3 (151 atoms): 493 s on 16 vCPUs (AMD EPYC)."]}